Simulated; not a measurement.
{"formula": "V5FeSi2", "space_group": "P-4m2", "property": "orbital make-up of the electronic states", "method": {"name": "r²SCAN, with Löwdin's projections of the states", "program": "our DFT code", "known_error": "In our tests on 61 crystals, our DFT code and VASP agreed within 0.05 eV on a centre and 1 point on a share nine times in ten, but another choice of orbitals often changes a share by 10 to 60% of itself, and typically moves a centre by 0.1 eV, or by 0.3 for an early metal's d and 0.7 for a metal's p."}, "notes": ["Our DFT code projects the states on free atoms' orbitals, made orthogonal by Löwdin's method, and our own script averages over energy, so counts and shares are approximate.", "A shell's centre is the mean energy of the middle 80% of its filled states, over all its element's atoms, and its marks are the means around their 10% and 90% points. Its count includes its share of the bonds, so a formally empty shell has one too.", "Energies are from the Fermi level, and states are counted down to −12 eV, or −17 for V 3d and Si 3p. A shell may have gaps between its marks, so its centre is a mean and needn't be a level. Weight in a distant band can pull a mark far out, and the centre too.", "Densities of states are of both spins, and are converged to about 5%, except beside narrow peaks and in dips. Those at the Fermi level are averaged over about 0.1 eV, so beside a steep edge they take in its tail.", "The rest of the states lies in shells that aren't named, such as most elements' outer s, or in no orbital, as between the atoms. Most metals' empty p shells aren't projected on, so their neighbours' counts and shares take in part of that weight.", "The remaining notes are on the crystal's structure and ground state.", "r²SCAN can give a metal moments that are too large, or that the real one lacks, and can choose the wrong order."], "values": {"filled_shells": {"V 3d": {"electrons_per_atom": 4.1, "centre_eV": -1.86, "lower_mark_eV": -4.3, "upper_mark_eV": -0.5}, "Fe 3d": {"electrons_per_atom": 6.9, "centre_eV": -2.27, "lower_mark_eV": -4.0, "upper_mark_eV": -0.8}, "Si 3p": {"electrons_per_atom": 3.2, "centre_eV": -3.88, "lower_mark_eV": -5.6, "upper_mark_eV": -1.6}}, "states_at_the_fermi_level_per_eV_per_atom": 0.52, "mean_states_per_eV_per_atom_in_ranges_from_the_fermi_level": {"−1.5 to 0 eV": 1.02, "−0.3 to 0 eV": 0.48, "0 to 0.3 eV": 0.59, "0 to 1.5 eV": 0.75}, "shares_at_the_fermi_level_percent": {"V 3d": 80, "Fe 3d": 10, "Si 3p": 4, "the rest": 6}, "states_at_the_fermi_level_per_eV_per_atom_of_its_element": {"V 3d": 0.66, "Fe 3d": 0.42, "Si 3p": 0.086}}, "structure": {"cell": {"a": 4.609, "c": 4.635}, "sites": [["V", "1a", 0, 0, 0], ["V", "4k", 0.2503, 0.5, 0.2488], ["Fe", "1d", 0, 0, 0.5], ["Si", "2g", 0, 0.5, 0.7523]], "relaxed_in": "r²SCAN", "starting_structure": "a guess, made by putting other elements into another crystal's structure, and relaxing or resizing it with learned potentials"}, "ground_state": {"method": "r²SCAN", "program": "our DFT code", "energy_above_hull_meV_per_atom": 0, "magnetic_order": "antiferromagnetic"}, "notes_on_the_results": {"notes": ["Within 1.5 eV of the Fermi level the density of states, per eV and atom and averaged over about 0.1 eV, is highest (1.44) at −0.65 eV. It stays above half of that from −2.88 to −0.33 eV, which reaches beyond those 1.5 eV. Within 1.5 eV of the Fermi level it is lowest (0.49) at −0.20 eV."]}, "run_times": {"this_property": ["Our DFT code, r²SCAN single point with density of states (16 atoms, 256 k-points, 1,372-point k-mesh for the density of states, spin-polarised): 65 s on 16 vCPUs (AMD EPYC)."]}}